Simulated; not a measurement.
{"material": "Pm-3m K₃OI(100) on Fm-3m ZrO₂(110)", "family": "junctions of semiconductors and insulators", "design": {"substrate": "ZrO2 Fm-3m", "film": "K3OI", "fit": 1}, "method": "One abrupt interface between two stoichiometric slabs in vacuum, at 0 K, with the film strained to the substrate. Indices are on the axes of each space group's standard setting. Each crystal was relaxed beforehand in r²SCAN+rVV10 in VASP. The learned potential PET-MAD ranked its faces and endings, and with D3 chose the arrangement, and but for magnetic metals and some other magnets set the film's thinning and inner displacements and each slab's far face, which DFT holds as they are. r²SCAN+rVV10 in our DFT code (PAW, 480 eV, dipole correction) relaxed up to 6 Å on each side of the interface, and the same atoms of each slab alone, for up to three pairs of endings. The values are those of the pair with the highest work of separation less the cost of its two cuts, which is the potential's less what the bare slabs gain in DFT. Band edges are those of the unstrained bulk crystals in HSE06, plus any spin–orbit shift from r²SCAN in VASP, lined up by the atoms' potentials in each slab's middle, and followed to the interface along any field there.", "check_against_measurements": {"summary": "The valence offsets were compared with published measurements on 103 pairs, whatever face was measured, and the conduction offsets on 40, many of them derived from measured gaps. They were 0.91 and 0.93 eV off (root mean square). Half of the valence offsets were within 0.38 eV, but 19 missed by over 1 eV, and the worst by 3.9 eV. Sorted afterwards, those with a face that is said to be made neutral by a partly filled plane, or with a warning of a field, did no better than predicting no change, and those with a gap of over 6 eV were about 1.2 eV off. The work and the dipole are unchecked. About a fifth of the library was added after this comparison: most of its magnets, ordered alloys and semimetals, every crystal of over 24 atoms, and those with Pr, Nd or a noble gas.", "properties": {"valence offset": {"bar": "missed, with a mean error in a change of 0.92 eV, against a bar of 0.35 and 1.76 for predicting no change", "least_change_taken_as_resolved": "0.95 eV"}, "conduction offset": {"bar": "missed, with a mean error in a change of 0.70 eV, against a bar of 0.35 and 1.42 for predicting no change", "least_change_taken_as_resolved": "0.95 eV"}}}, "known_limit": "Our DFT code often warns that a k-mesh, which is shifted off Γ, lacks the crystal's symmetry. For 107 bulk crystals with that warning, the HSE06 gaps were within 0.1 eV of VASP's. Its effect on the slabs is untested.", "warnings": ["Nothing tests how far the two crystals would react in time, or whether this interface could be grown. Other faces, endings or oxygen contents can give very different values."], "caution": "Some of these results are doubtful; see the notes after them.", "substrate": {"formula": "ZrO2", "space_group": "Fm-3m", "lattice_lengths_A": [5.081, 5.081, 5.081], "face": "(110)", "cells_in_the_ending": 1, "outer_planes_before_relaxing": "ZrO₂, ZrO₂ at 1.8 Å", "on_the_relaxed_bare_face": "each element's outermost atom lies at a depth of 0.0 Å for O and 0.3 Å for Zr", "hse06_gap_eV": 5.0, "r2scan_rvv10_gap_without_spin_orbit_coupling_eV": 3.89, "spin_orbit_coupling_included": true, "bare_ionisation_energy_eV": 6.53, "bare_electron_affinity_eV": 1.54}, "film": {"formula": "K3OI", "space_group": "Pm-3m", "lattice_lengths_A": [5.258, 5.258, 5.258], "face": "(100)", "cells_in_the_ending": 1, "outer_planes_before_relaxing": "K₂O, KI at 2.6 Å", "on_the_relaxed_bare_face": "each element's outermost atom lies at a depth of 0.0 Å for K, 0.3 Å for O and 2.8 Å for I", "note": "The lattice lengths are the unstrained crystal's, and the bare levels the strained film's.", "hse06_gap_eV": 2.36, "r2scan_rvv10_gap_without_spin_orbit_coupling_eV": 1.57, "spin_orbit_coupling_included": true, "bare_ionisation_energy_eV": 3.07, "bare_electron_affinity_eV": 0.72}, "fit": "2 cells of K₃OI(100) on 3 of ZrO₂(110), with [010] along [001], in 54.8 Å² and 139 atoms; the film is strained by +2.5% and −3.4% in the plane and +0.4% along its normal", "values": {"valence_offset_eV": 0.42, "conduction_offset_eV": -2.22, "work_of_separation_J_per_m2": 1.67, "shortest_distance_across_A": 2.05, "interface_dipole_eV": -3.04, "alignment": "straddling (type I), with the lower conduction edge in K₃OI and the higher valence edge in K₃OI"}, "standard_errors": {}, "definitions": {"valence_offset_eV": "The film's valence edge less the substrate's.", "conduction_offset_eV": "The film's conduction edge less the substrate's.", "work_of_separation_J_per_m2": "The energy to part the interface into two relaxed slabs, with the film still strained.", "shortest_distance_across_A": "The shortest distance between an atom of the substrate and one of the film.", "interface_dipole_eV": "How far joining raises the film's levels against the substrate's, from where a common vacuum level puts them."}, "search": ["the learned potential PET-MAD, with D3's dispersion, relaxed 32 placings of 2 pairs of endings, and has a work of separation of 1.72 J/m² for this one", "ZrO₂ ends, before relaxing and in one cell of its face, in ZrO₂, ZrO₂ at 1.8 Å", "K₃OI ends, before relaxing and in one cell of its face, in K₂O, KI at 2.6 Å"], "other_endings": ["in the same DFT with K₃OI ending in KI, K₂O at 2.6 Å, which ranks 1.10 J/m² behind: valence offset +2.61 eV, conduction offset −0.03 eV, dipole −0.20 eV and work of separation 0.57 J/m², with a bare ionisation energy of 3.72 eV for K₃OI and K–O nearest across (its joined cell's furthest atom, of I, moved 0.37 Å)"], "bonding": "shortest distance across 2.05 Å (O–Zr, the film's atom first); contacts within 1.17 times their covalent radii and 0.7 Å of both atoms' shortest: O–Zr 3.7 per nm² at 2.05–2.12 Å, K–O 16.4 per nm² at 2.51–2.86 Å, K–Zr 1.8 per nm² at 2.91 Å", "structure": {"cell_A": [[0.0, 5.081, 0.0], [-10.778, 0.0, 0.0], [0.0, 0.0, 51.84]], "symbols": "Zr O O Zr O O Zr O O Zr O O Zr O O Zr O O Zr O O Zr O O Zr O O Zr O O Zr O O Zr O O Zr O O Zr O O Zr O O Zr O O Zr O O Zr O O Zr O O Zr O O Zr O O Zr O O Zr O O Zr O O Zr O O Zr O O Zr O O Zr O O Zr O O Zr O O Zr O O Zr O O Zr O O K I K K O K I K K O K I K K O K I K K O K I K K O K I K K O K I K K O K I K K O", "substrate_atoms": 99, "positions_from_the_learned_potential_A": [[-7.18, 5.08, 6.88], [-5.39, 1.23, 6.62], [-5.39, 3.86, 6.62], [-5.39, 2.54, 8.27], [-7.18, 3.8, 8.46], [-7.18, 1.27, 8.46], [-7.19, 0.0, 10.32], [-5.39, 1.27, 10.25], [-5.39, 3.82, 10.25], [-5.39, 2.54, 12.04], [-7.19, 3.81, 12.04], [-7.19, 1.27, 12.04], [-7.19, 0.0, 13.83], [-5.39, 1.27, 13.83], [-5.39, 3.81, 13.83], [-5.39, 2.54, 15.63], [-7.19, 3.81, 15.63], [-7.19, 1.27, 15.63], [-7.19, 0.0, 17.43], [-5.39, 1.27, 17.43], [-5.39, 3.81, 17.43], [-5.39, 2.54, 19.22], [-7.19, 3.81, 19.22], [-7.19, 1.27, 19.22], [-7.25, 4.99, 20.95], [-5.54, 1.13, 21.19], [-5.4, 3.66, 20.96], [-5.46, 2.6, 22.84], [-7.07, 4.05, 22.86], [-7.32, 1.62, 23.38], [-6.82, 0.09, 24.71], [-5.11, 1.37, 24.64], [-5.21, 3.91, 24.63], [-3.59, 5.08, 6.88], [-1.8, 1.23, 6.62], [-1.8, 3.86, 6.62], [-1.79, 2.54, 8.27], [-3.59, 3.8, 8.46], [-3.59, 1.27, 8.46], [-3.59, 0.0, 10.32], [-1.8, 1.27, 10.25], [-1.8, 3.82, 10.25], [-1.8, 2.54, 12.04], [-3.59, 3.81, 12.04], [-3.59, 1.27, 12.04], [-3.59, 0.0, 13.83], [-1.8, 1.27, 13.83], [-1.8, 3.81, 13.83], [-1.8, 2.54, 15.63], [-3.59, 3.81, 15.63], [-3.59, 1.27, 15.63], [-3.59, 0.0, 17.43], [-1.8, 1.27, 17.43], [-1.8, 3.81, 17.43], [-1.8, 2.54, 19.22], [-3.59, 3.81, 19.22], [-3.59, 1.27, 19.22], [-3.54, 0.0, 20.92], [-1.76, 1.15, 20.94], [-1.76, 3.72, 21.03], [-1.74, 2.67, 22.92], [-3.63, 3.9, 22.65], [-3.54, 1.43, 22.6], [-3.56, 0.11, 24.15], [-1.94, 1.38, 24.63], [-1.98, 3.94, 24.65], [-10.78, 5.08, 6.88], [-8.98, 1.23, 6.62], [-8.98, 3.86, 6.62], [-8.98, 2.54, 8.27], [-10.78, 3.8, 8.46], [-10.78, 1.27, 8.46], [-0.0, 0.0, 10.32], [-8.98, 1.27, 10.25], [-8.98, 3.82, 10.25], [-8.98, 2.54, 12.04], [0.0, 3.81, 12.04], [0.0, 1.27, 12.04], [0.0, 0.0, 13.83], [-8.98, 1.27, 13.83], [-8.98, 3.81, 13.83], [-8.98, 2.54, 15.63], [0.0, 3.81, 15.63], [0.0, 1.27, 15.63], [0.0, 0.0, 17.43], [-8.98, 1.27, 17.43], [-8.98, 3.81, 17.43], [-8.98, 2.54, 19.22], [0.0, 3.81, 19.22], [0.0, 1.27, 19.22], [-10.72, 0.04, 21.04], [-8.93, 1.07, 20.95], [-9.01, 3.62, 21.14], [-9.03, 2.85, 23.31], [-0.05, 4.06, 22.99], [-10.76, 1.5, 22.79], [-0.11, 0.28, 24.68], [-9.69, 1.9, 25.04], [-8.85, 4.4, 24.74], [-6.07, 0.29, 45.22], [-8.77, 2.83, 45.14], [-6.07, 2.83, 42.63], [-8.76, 0.28, 42.63], [-6.07, 0.29, 42.69], [-6.07, 0.29, 40.02], [-8.76, 2.83, 40.02], [-6.08, 2.83, 37.39], [-8.76, 0.28, 37.38], [-6.06, 0.29, 37.38], [-6.07, 0.29, 34.74], [-8.76, 2.83, 34.74], [-6.08, 2.83, 32.11], [-8.76, 0.28, 32.1], [-6.06, 0.29, 32.1], [-6.18, 0.24, 29.42], [-8.76, 2.9, 29.69], [-5.84, 2.69, 26.74], [-8.93, 0.6, 27.24], [-6.6, 0.16, 26.74], [-0.68, 0.29, 45.22], [-3.38, 2.83, 45.14], [-0.68, 2.83, 42.63], [-3.37, 0.28, 42.63], [-0.68, 0.29, 42.69], [-0.68, 0.29, 40.02], [-3.38, 2.83, 40.02], [-0.69, 2.83, 37.39], [-3.37, 0.28, 37.38], [-0.68, 0.29, 37.38], [-0.68, 0.29, 34.74], [-3.38, 2.83, 34.74], [-0.69, 2.83, 32.11], [-3.37, 0.28, 32.1], [-0.68, 0.29, 32.1], [-0.56, 0.25, 29.51], [-3.37, 2.79, 29.47], [-0.8, 2.74, 26.63], [-2.98, 0.24, 27.05], [-0.5, 0.14, 26.76]], "relaxed_positions_A": [[-7.18, 5.08, 6.88], [-5.39, 1.23, 6.62], [-5.39, 3.86, 6.62], [-5.39, 2.54, 8.27], [-7.18, 3.8, 8.46], [-7.18, 1.27, 8.46], [-7.19, 0.0, 10.32], [-5.39, 1.27, 10.25], [-5.39, 3.82, 10.25], [-5.39, 2.54, 12.04], [-7.19, 3.81, 12.04], [-7.19, 1.27, 12.04], [-7.19, 0.0, 13.83], [-5.39, 1.27, 13.83], [-5.39, 3.81, 13.83], [-5.39, 2.54, 15.63], [-7.19, 3.81, 15.63], [-7.19, 1.27, 15.63], [-7.19, 0.0, 17.43], [-5.39, 1.27, 17.43], [-5.39, 3.81, 17.43], [-5.39, 2.54, 19.22], [-7.19, 3.81, 19.22], [-7.19, 1.27, 19.22], [-7.25, 4.98, 20.95], [-5.52, 1.1, 21.19], [-5.41, 3.63, 20.97], [-5.45, 2.61, 22.86], [-7.08, 4.06, 22.87], [-7.32, 1.62, 23.38], [-6.83, 0.09, 24.71], [-5.11, 1.37, 24.65], [-5.2, 3.91, 24.64], [-3.59, 5.08, 6.88], [-1.8, 1.23, 6.62], [-1.8, 3.86, 6.62], [-1.79, 2.54, 8.27], [-3.59, 3.8, 8.46], [-3.59, 1.27, 8.46], [-3.59, 0.0, 10.32], [-1.8, 1.27, 10.25], [-1.8, 3.82, 10.25], [-1.8, 2.54, 12.04], [-3.59, 3.81, 12.04], [-3.59, 1.27, 12.04], [-3.59, 0.0, 13.83], [-1.8, 1.27, 13.83], [-1.8, 3.81, 13.83], [-1.8, 2.54, 15.63], [-3.59, 3.81, 15.63], [-3.59, 1.27, 15.63], [-3.59, 0.0, 17.43], [-1.8, 1.27, 17.43], [-1.8, 3.81, 17.43], [-1.8, 2.54, 19.22], [-3.59, 3.81, 19.22], [-3.59, 1.27, 19.22], [-3.55, 0.0, 20.92], [-1.76, 1.09, 20.94], [-1.75, 3.66, 21.04], [-1.74, 2.69, 22.95], [-3.63, 3.92, 22.66], [-3.53, 1.46, 22.61], [-3.55, 0.13, 24.15], [-1.94, 1.39, 24.66], [-1.99, 3.94, 24.67], [-10.78, 5.08, 6.88], [-8.98, 1.23, 6.62], [-8.98, 3.86, 6.62], [-8.98, 2.54, 8.27], [-10.78, 3.8, 8.46], [-10.78, 1.27, 8.46], [-0.0, 0.0, 10.32], [-8.98, 1.27, 10.25], [-8.98, 3.82, 10.25], [-8.98, 2.54, 12.04], [0.0, 3.81, 12.04], [0.0, 1.27, 12.04], [0.0, 0.0, 13.83], [-8.98, 1.27, 13.83], [-8.98, 3.81, 13.83], [-8.98, 2.54, 15.63], [0.0, 3.81, 15.63], [0.0, 1.27, 15.63], [0.0, 0.0, 17.43], [-8.98, 1.27, 17.43], [-8.98, 3.81, 17.43], [-8.98, 2.54, 19.22], [0.0, 3.81, 19.22], [0.0, 1.27, 19.22], [-10.73, 0.02, 21.03], [-8.93, 1.04, 20.96], [-9.01, 3.59, 21.15], [-9.03, 2.87, 23.31], [-0.04, 4.08, 23.01], [-10.76, 1.53, 22.8], [-0.1, 0.3, 24.69], [-9.67, 1.91, 25.06], [-8.84, 4.41, 24.76], [-6.07, 0.28, 45.24], [-8.77, 2.82, 45.16], [-6.06, 2.83, 42.65], [-8.76, 0.28, 42.65], [-6.06, 0.29, 42.7], [-6.07, 0.28, 40.04], [-8.76, 2.82, 40.04], [-6.08, 2.83, 37.4], [-8.76, 0.28, 37.4], [-6.06, 0.28, 37.4], [-6.07, 0.28, 34.76], [-8.76, 2.82, 34.76], [-6.08, 2.83, 32.12], [-8.76, 0.28, 32.12], [-6.06, 0.28, 32.12], [-6.16, 0.24, 29.43], [-8.76, 2.89, 29.73], [-5.84, 2.69, 26.73], [-8.92, 0.59, 27.25], [-6.59, 0.16, 26.74], [-0.68, 0.28, 45.24], [-3.38, 2.82, 45.16], [-0.68, 2.83, 42.65], [-3.37, 0.28, 42.65], [-0.68, 0.29, 42.7], [-0.68, 0.28, 40.04], [-3.37, 2.82, 40.04], [-0.69, 2.83, 37.4], [-3.37, 0.28, 37.4], [-0.67, 0.28, 37.4], [-0.68, 0.28, 34.76], [-3.37, 2.82, 34.76], [-0.69, 2.83, 32.12], [-3.37, 0.28, 32.12], [-0.67, 0.28, 32.12], [-0.57, 0.25, 29.52], [-3.36, 2.78, 29.49], [-0.76, 2.74, 26.63], [-2.95, 0.23, 27.0], [-0.49, 0.14, 26.77]], "largest_force_eV_per_A": 0.051}, "notes_on_the_results": {"warnings": ["The crystals have begun to react or mix, and the values include that. These atoms have lost at least half of their shortest bonds to their own crystal, and are bonded to the other: 1 K of K₃OI (from O to O)."]}, "run_times": ["structure search with the learned potential PET-MAD and D3 (139 atoms): 542 s on 16 vCPUs (AMD EPYC).", "r²SCAN+rVV10 potentials and edges of a bulk crystal in our DFT code, 2 runs (3 to 5 atoms): 3 to 9 s each on 16 vCPUs (AMD EPYC).", "HSE06 band edges of a bulk crystal in our DFT code, 2 runs (3 to 5 atoms): 7 to 16 s each on 16 vCPUs (Intel Xeon).", "r²SCAN+rVV10 relaxation of a slab in our DFT code, 5 runs (40 to 139 atoms): 36 to 863 s each on 16 vCPUs (AMD EPYC, Intel Xeon).", "r²SCAN+rVV10 single point of a slab in our DFT code, 5 runs (40 to 139 atoms): 29 to 107 s each on 16 vCPUs (AMD EPYC, Intel Xeon)."]}